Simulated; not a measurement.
{"series": "added HX (4.1 per nm², or 1 for each (1×1) cell of the unreconstructed face), on bare α-Al₂O₃(1-102)", "what_changes": "the halogen X", "about": "These values are gathered from the members' own records, and the series may have further members that aren't given here. A pair of members is compared in the methods that have both. The methods disagree on it if two put it in opposite orders, each by more than any stated margin, and it's otherwise too close to tell if one is within that margin. Signs are counted likewise. A percentage is null where the mean size is within the margin. Agreement between methods doesn't show that they're right.", "quantities": [{"quantity": "the mean energy of HX(g) → HX(surface, split or whole), in eV", "methods_and_checks": ["r²SCAN+rVV10, on the lowest structures that a search on learned potentials and DFT's relaxations found. A mean or a change counts from the starting surface. RPBE, rev-vdW-DF2 and HSE06 are single points on the r²SCAN+rVV10 structures and lattice, and of those only rev-vdW-DF2 has dispersion. The cell keeps the untreated lattice, so a modified layer can be strained. Energies have no zero-point, thermal or spin–orbit terms, and none is a barrier. These values haven't been checked against measurements."], "members": [{"member": "F", "note": "The added atoms lie on the surface, and break none of its back bonds. Still whole: 0 of the 5 HF.", "r²SCAN+rVV10": -2.31, "RPBE": -1.74, "rev-vdW-DF2": -2.12, "HSE06": -2.03}, {"member": "Cl", "note": "The added atoms lie on the surface, and break none of its back bonds. Still whole: 0 of the 5 HCl.", "r²SCAN+rVV10": -2.04, "RPBE": -1.38, "rev-vdW-DF2": -1.86, "HSE06": -1.74}, {"member": "Br", "note": "The added atoms lie on the surface, and break none of its back bonds. Still whole: 0 of the 5 HBr.", "r²SCAN+rVV10": -2.05, "RPBE": -1.33, "rev-vdW-DF2": -1.85, "HSE06": -1.71}], "agreement": {"margin": 0.03, "all methods": {"on_each_member's_sign": {"agree": 3, "disagree": 0}, "on_each_pair's_order": {"agree": 2, "disagree": 0, "too_close_to_tell": 1}}, "RPBE against r²SCAN+rVV10": {"on_each_member's_sign": {"agree": 3, "disagree": 0}, "on_each_pair's_order": {"agree": 2, "disagree": 0, "too_close_to_tell": 1}, "mean_difference": 0.65, "mean_absolute_difference_as_percent_of_the_mean_size": 30.5, "mean_absolute_difference_in_changes_between_members_as_percent_of_their_mean_size": 55.6}, "rev-vdW-DF2 against r²SCAN+rVV10": {"on_each_member's_sign": {"agree": 3, "disagree": 0}, "on_each_pair's_order": {"agree": 2, "disagree": 0, "too_close_to_tell": 1}, "mean_difference": 0.19, "mean_absolute_difference_as_percent_of_the_mean_size": 8.9, "mean_absolute_difference_in_changes_between_members_as_percent_of_their_mean_size": 7.4}, "HSE06 against r²SCAN+rVV10": {"on_each_member's_sign": {"agree": 3, "disagree": 0}, "on_each_pair's_order": {"agree": 2, "disagree": 0, "too_close_to_tell": 1}, "mean_difference": 0.307, "mean_absolute_difference_as_percent_of_the_mean_size": 14.4, "mean_absolute_difference_in_changes_between_members_as_percent_of_their_mean_size": 22.2}}}, {"quantity": "the rise of the vacuum level over the slab's inside, in eV", "methods_and_checks": ["r²SCAN+rVV10, on the lowest structures that a search on learned potentials and DFT's relaxations found. A mean or a change counts from the starting surface. RPBE, rev-vdW-DF2 and HSE06 are single points on the r²SCAN+rVV10 structures and lattice, and of those only rev-vdW-DF2 has dispersion. The cell keeps the untreated lattice, so a modified layer can be strained. Energies have no zero-point, thermal or spin–orbit terms, and none is a barrier. These values haven't been checked against measurements."], "members": [{"member": "F", "r²SCAN+rVV10": 1.39, "RPBE": 1.38, "rev-vdW-DF2": 1.31, "HSE06": 1.46}, {"member": "Cl", "r²SCAN+rVV10": 1.82, "RPBE": 1.81, "rev-vdW-DF2": 1.7, "HSE06": 1.9}, {"member": "Br", "r²SCAN+rVV10": 1.88, "RPBE": 1.85, "rev-vdW-DF2": 1.72, "HSE06": 1.95}], "agreement": {"margin": 0.03, "all methods": {"on_each_member's_sign": {"agree": 3, "disagree": 0}, "on_each_pair's_order": {"agree": 2, "disagree": 0, "too_close_to_tell": 1}}, "RPBE against r²SCAN+rVV10": {"on_each_member's_sign": {"agree": 3, "disagree": 0}, "on_each_pair's_order": {"agree": 3, "disagree": 0}, "mean_difference": -0.0167, "mean_absolute_difference_as_percent_of_the_mean_size": 1.0, "mean_absolute_difference_in_changes_between_members_as_percent_of_their_mean_size": 4.1}, "rev-vdW-DF2 against r²SCAN+rVV10": {"on_each_member's_sign": {"agree": 3, "disagree": 0}, "on_each_pair's_order": {"agree": 2, "disagree": 0, "too_close_to_tell": 1}, "mean_difference": -0.12, "mean_absolute_difference_as_percent_of_the_mean_size": 7.1, "mean_absolute_difference_in_changes_between_members_as_percent_of_their_mean_size": 16.3}, "HSE06 against r²SCAN+rVV10": {"on_each_member's_sign": {"agree": 3, "disagree": 0}, "on_each_pair's_order": {"agree": 3, "disagree": 0}, "mean_difference": 0.0733, "mean_absolute_difference_as_percent_of_the_mean_size": 4.3, "mean_absolute_difference_in_changes_between_members_as_percent_of_their_mean_size": 2.0}}}, {"quantity": "the energy to take off AlX₃(g), in eV", "methods_and_checks": ["r²SCAN+rVV10. Each value is one local removal from the lowest structure that a search found, with ligands from within 5 Å. What stays behind was only relaxed, so a value is an upper bound, and can jump by several eV between members with the atom that was within reach and how well its hole heals. All the methods share those structures, so their agreement doesn't make such a jump a trend in etching. None has been checked against a measurement. RPBE, rev-vdW-DF2 and HSE06 are single points on the r²SCAN+rVV10 structures and lattice, and of those only rev-vdW-DF2 has dispersion. The cell keeps the untreated lattice, so a modified layer can be strained. Energies have no zero-point, thermal or spin–orbit terms, and none is a barrier."], "members": [{"member": "F", "note": "Bonds cut: 5 Al–O and 3 Al–F. It had none of its 3 ligands, and took 3 from other atoms.", "r²SCAN+rVV10": 6.65, "RPBE": 4.86, "rev-vdW-DF2": 6.09, "HSE06": 5.85}, {"member": "Cl", "note": "Bonds cut: 5 Al–O and 3 Al–Cl. It had none of its 3 ligands, and took 3 from other atoms.", "r²SCAN+rVV10": 6.5, "RPBE": 4.37, "rev-vdW-DF2": 6.04, "HSE06": 5.46}, {"member": "Br", "note": "Bonds cut: 5 Al–O and 3 Al–Br. It had none of its 3 ligands, and took 3 from other atoms.", "r²SCAN+rVV10": 6.46, "RPBE": 4.14, "rev-vdW-DF2": 5.97, "HSE06": 5.29}], "agreement": {"margin": 0.03, "all methods": {"on_each_member's_sign": {"agree": 3, "disagree": 0}, "on_each_pair's_order": {"agree": 3, "disagree": 0}}, "RPBE against r²SCAN+rVV10": {"on_each_member's_sign": {"agree": 3, "disagree": 0}, "on_each_pair's_order": {"agree": 3, "disagree": 0}, "mean_difference": -2.08, "mean_absolute_difference_as_percent_of_the_mean_size": 31.8, "mean_absolute_difference_in_changes_between_members_as_percent_of_their_mean_size": 278.9}, "rev-vdW-DF2 against r²SCAN+rVV10": {"on_each_member's_sign": {"agree": 3, "disagree": 0}, "on_each_pair's_order": {"agree": 3, "disagree": 0}, "mean_difference": -0.503, "mean_absolute_difference_as_percent_of_the_mean_size": 7.7, "mean_absolute_difference_in_changes_between_members_as_percent_of_their_mean_size": 52.6}, "HSE06 against r²SCAN+rVV10": {"on_each_member's_sign": {"agree": 3, "disagree": 0}, "on_each_pair's_order": {"agree": 3, "disagree": 0}, "mean_difference": -1.0, "mean_absolute_difference_as_percent_of_the_mean_size": 15.3, "mean_absolute_difference_in_changes_between_members_as_percent_of_their_mean_size": 194.7}}}, {"quantity": "the energy to take off H₂O(g), in eV", "methods_and_checks": ["r²SCAN+rVV10. Each value is one local removal from the lowest structure that a search found, with ligands from within 5 Å. What stays behind was only relaxed, so a value is an upper bound, and can jump by several eV between members with the atom that was within reach and how well its hole heals. All the methods share those structures, so their agreement doesn't make such a jump a trend in etching. None has been checked against a measurement. RPBE, rev-vdW-DF2 and HSE06 are single points on the r²SCAN+rVV10 structures and lattice, and of those only rev-vdW-DF2 has dispersion. The cell keeps the untreated lattice, so a modified layer can be strained. Energies have no zero-point, thermal or spin–orbit terms, and none is a barrier."], "members": [{"member": "F", "note": "Bonds cut: 3 Al–O and 1 O–H. It had 1 of its 2 ligands, and took 1 from other atoms.", "r²SCAN+rVV10": 2.6, "RPBE": 1.77, "rev-vdW-DF2": 2.39, "HSE06": 2.28}, {"member": "Cl", "note": "Bonds cut: 3 Al–O and 1 O–H. It had 1 of its 2 ligands, and took 1 from other atoms.", "r²SCAN+rVV10": 3.21, "RPBE": 2.29, "rev-vdW-DF2": 2.94, "HSE06": 2.83}, {"member": "Br", "note": "Bonds cut: 3 Al–O and 1 O–H. It had 1 of its 2 ligands, and took 1 from other atoms.", "r²SCAN+rVV10": 3.35, "RPBE": 2.37, "rev-vdW-DF2": 3.05, "HSE06": 2.95}], "agreement": {"margin": 0.03, "all methods": {"on_each_member's_sign": {"agree": 3, "disagree": 0}, "on_each_pair's_order": {"agree": 3, "disagree": 0}}, "RPBE against r²SCAN+rVV10": {"on_each_member's_sign": {"agree": 3, "disagree": 0}, "on_each_pair's_order": {"agree": 3, "disagree": 0}, "mean_difference": -0.91, "mean_absolute_difference_as_percent_of_the_mean_size": 29.8, "mean_absolute_difference_in_changes_between_members_as_percent_of_their_mean_size": 20.0}, "rev-vdW-DF2 against r²SCAN+rVV10": {"on_each_member's_sign": {"agree": 3, "disagree": 0}, "on_each_pair's_order": {"agree": 3, "disagree": 0}, "mean_difference": -0.26, "mean_absolute_difference_as_percent_of_the_mean_size": 8.5, "mean_absolute_difference_in_changes_between_members_as_percent_of_their_mean_size": 12.0}, "HSE06 against r²SCAN+rVV10": {"on_each_member's_sign": {"agree": 3, "disagree": 0}, "on_each_pair's_order": {"agree": 3, "disagree": 0}, "mean_difference": -0.367, "mean_absolute_difference_as_percent_of_the_mean_size": 12.0, "mean_absolute_difference_in_changes_between_members_as_percent_of_their_mean_size": 10.7}}}]}